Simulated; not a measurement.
{"reaction": "SiH(CH3)3 + Si2H6 → CH3SiH(CH3)SiH3 + SiH3CH3", "what": "Silylation in the gas: CH3 on Si changes places with SiH3 on the Si of Si2H6.", "about": "One reaction of two uncharged molecules in the gas. The first is a precursor for atomic layer or chemical vapour deposition, a fragment of one or the product of its earlier exchanges, and the other a co-reactant, etchant, by-product or radical that it may meet. Such reactions run where doses overlap, and are only analogues of those on a surface. The reaction was listed by rule, so the same pair may react faster in another way, and its molecules may never have been made. Each is taken as a monomer, though some, such as BH3 and many of Al's, dimerise. Formulas show which atoms are joined, and no multiple bonds.", "method": {"program": "PySCF 2.15.1, in Gaussian basis sets with density fitting. Elements beyond Kr have scalar-relativistic core potentials, and lighter ones no relativity.", "search": "The learned potential OrbMol-v2 searched each molecule's shapes, conformers and spins. It sought the path from random guesses with the bonds half made, and by drawing the free molecules together, and followed each saddle down on both sides. Isomers of one complex are taken to interconvert freely.", "structures": "The lowest few forms of each molecule and the lowest path's saddles were relaxed in ωB97X-D3(BJ), in def2-TZVP with def2-SVP on C and H. So were that path's intermediates, and the reactants' complex and the deepest one where the potential binds them by over 34 kJ/mol, in one whole spin. That functional also gave the harmonic vibrations (by finite differences), the dipoles, the Mayer bond orders and the Hirshfeld charges, whose free atoms are spherical, spin-restricted Hartree–Fock ones.", "energies": "Single points on those structures in def2-TZVPD, with no counterpoise correction. ωB97M-V is the main method, and each molecule has the spin that is lowest in it. Open shells are unrestricted, and so is a singlet saddle, pair's complex or molecule with a partly filled d shell, where ωB97X-D3(BJ) finds that lower. Those states were tested for stability only in that functional, from which the others start. The d⁰ molecules of Cr, Ru and Os were tested too, unless a doubt says otherwise, but are taken as open shells only where all four functionals prefer that by 8 kJ/mol or more, since exact exchange favours it. Other singlet molecules are restricted and untested. r²SCAN has no exact exchange, and usually puts barriers too low. Spin–orbit coupling is left out, but for the levels of free O, OH and halogen atoms, which are from separate first-order PBE0 runs in our DFT code.", "CCSD(T)": "On restricted Hartree–Fock orbitals with a frozen core, in def2-TZVPP, plus MP2's change on going to def2-QZVPP. It isn't extrapolated to a complete basis. Transition metals' outer s and p shells, and the d shells of Ga to Br and In to I, are correlated in these valence bases with no counterpoise correction, which overbinds their saddles and complexes (by up to 26 kJ/mol, or 39%, in a few tests in MP2).", "thermal_terms": "Ideal gases at 1 bar, of rigid rotors with unscaled harmonic vibrations, each in one conformer. The entropy of modes under about 100 cm⁻¹ is damped by Grimme's formula. All the methods share these terms.", "rates": "Transition-state theory from the free reactants over each saddle, with Eckart's tunnelling. That is in series with their meeting, as hard spheres 5 Å across, and with the products' parting, by detailed balance with such a meeting (or for a single product, with its falling apart at kT/h). They're forward rates, in the limit of high pressure, with any complex in a steady state. An error of 10 kJ/mol changes one eightfold at 300 °C. The shared entropies' error can be tenfold too, and isn't in the spread."}, "known_errors": ["Against measurements on small molecules, ωB97M-V missed three of our five marks. Its reaction enthalpies are off by 7 kJ/mol on average (8%) in 27 cases with no transition metal, which passed, and by 20 (24%) in 14 with one, which missed. Its 16 rates of abstraction are off threefold on average, which passed. Its 12 other rates are off twentyfold, and their changes between like cases by 106%, which missed. The worst are its only two of transition metals: Ti(NMe2)4 with NH3 is ten million times too slow, for no known reason, and Fe(CO)4 with H2, which changes spin, 20,000 times too fast. Its 20 activation energies are off by 7 kJ/mol (42%), which missed. In that order CCSD(T), which lacks that Ti case, is off by 6%, 16%, elevenfold, eightfold and 21%. Four more cases have no calculated rate. Nearly all the rates are of silanes and germanes, and none is of Mo, W, Ru, Rh or Ir, nor of an exchange between centres, a silylation, an addition to an oxo or a transfer of O.", "In 47 random cases with a rate, most of them small, a separate search from other random starts gave one over ten times higher in 1 (2%), by 300,000 times, and over ten times lower in 2.", "DFT refines only the potential's lowest saddle for a stage, unless that fails. "], "molecules": {"SiH(CH3)3": {"spin": "singlet", "reacting_bonds": ["Si–C 1.87 Å, order 1.11"], "charges_e": ["Si +0.36"], "dipole_D": 0.64, "symmetry_number": 3}, "Si2H6": {"spin": "singlet", "reacting_bonds": ["Si–Si 2.33 Å, order 0.95"], "charges_e": ["Si +0.20"], "dipole_D": 0.0, "symmetry_number": 6}, "CH3SiH(CH3)SiH3": {"spin": "singlet", "reacting_bonds": ["Si–Si 2.33 Å, order 0.94"], "charges_e": ["Si +0.26"], "dipole_D": 1.17, "symmetry_number": 1}, "SiH3CH3": {"spin": "singlet", "reacting_bonds": ["Si–C 1.87 Å, order 1.10"], "charges_e": ["Si +0.31"], "dipole_D": 0.83, "symmetry_number": 3}}, "reaction_enthalpy_at_298_K_kJ_mol": {"ωB97M-V": 7.3, "PW6B95-D3(BJ)": 6.0, "PBE0-D3(BJ)": 6.1, "r²SCAN-D4": 7.2, "CCSD(T)": 7.1, "range": "1.3 kJ/mol, of values near zero", "signs": "agree"}, "of_which_zero_point_kJ_mol": 0.9, "reaction_entropy_at_298_K_J_mol_K": 14.4, "ωB97M-V_reaction_free_energy_at_1_bar_kJ_mol": {"100 °C": 2.1, "200 °C": 1.0, "300 °C": 0.0, "400 °C": -1.0}, "paths": [{"whole_spin": "singlet", "tries": 192, "path": "The lowest found. A lower one may exist.", "stages": [{"saddle_between": "the reactants' complex and the products' complex, by descents on the potential, whose saddle is like this one", "imaginary_mode_cm-1": "417i", "enthalpy_over_the_free_reactants_at_298_K_kJ_mol": {"ωB97M-V": 344.2, "PW6B95-D3(BJ)": 324.5, "PBE0-D3(BJ)": 322.4, "r²SCAN-D4": 328.1, "CCSD(T)": 357.1, "range": "34.7 kJ/mol, 10% of their mean size", "signs": "agree"}, "of_which_zero_point_kJ_mol": 9.7, "entropy_at_298_K_J_mol_K": -178.2, "parting": ["Si–C 2.33 Å, order 0.40", "Si–Si 2.46 Å, order 0.60"], "forming": ["Si–Si 2.67 Å, order 0.39", "Si–C 2.15 Å, order 0.59"], "other_bonds_between_the_two": ["Si–Si 2.50 Å, order 0.47"], "charge_on_the_first_reactants_atoms_e": 0.02, "structure_Å": "C 0.00 0.00 0.00; H -0.74 0.72 0.40; H -0.32 -0.29 -1.01; H -0.02 -0.89 0.65; Si 1.68 0.88 0.11; H 1.59 1.31 1.53; C 3.92 1.33 0.52; H 4.61 1.44 -0.34; H 4.51 1.14 1.43; H 3.45 2.30 0.68; C 1.69 2.27 -1.14; H 0.81 2.20 -1.80; H 2.59 2.27 -1.78; H 1.65 3.23 -0.61; Si 2.27 -0.98 -1.72; H 1.61 -0.02 -2.65; H 3.56 -1.36 -2.36; H 1.39 -2.15 -1.54; Si 3.53 -0.78 0.38; H 5.01 -0.84 0.23; H 3.24 -2.24 -0.02; H 2.87 -0.85 1.72"}]}], "rates": {"°C": [100, 200, 300, 400], "log10_rate_constant_cm3_per_molecule_and_s": {"ωB97M-V": [-63.9, -53.5, -46.8, -42.0], "PW6B95-D3(BJ)": [-61.1, -51.4, -45.0, -40.4], "PBE0-D3(BJ)": [-60.8, -51.1, -44.8, -40.3], "r²SCAN-D4": [-61.6, -51.7, -45.3, -40.7], "CCSD(T)": [-65.7, -54.9, -47.9, -43.0], "range": [4.9, 3.8, 3.1, 2.7]}, "ωB97M-V_log10_chance_per_collision": [-54.4, -44.2, -37.4, -32.7], "ωB97M-V_limited_at_300_°C_by": "a saddle", "ωB97M-V_tunnelling_factor_at_the_highest_saddle": [1.1, 1.1, 1.0, 1.0]}, "run_times": ["search over shapes, conformers and spins, with the learned potential OrbMol-v2, 4 runs (8 to 14 atoms): 14 to 23 s each on 4 vCPUs (AMD EPYC, Intel Xeon).", "ωB97X-D3(BJ) relaxations and vibrations, and single points in four functionals, in PySCF, 3 runs (8 to 14 atoms): 60 to 213 s each on 4 vCPUs (AMD EPYC).", "ωB97X-D3(BJ) relaxations and vibrations, and single points in four functionals, in PySCF (14 atoms): 193 s on 8 vCPUs (AMD EPYC).", "search for a reaction's path, with the learned potential OrbMol-v2, 2 runs (22 atoms): 560 to 729 s each on 16 vCPUs (AMD EPYC, Intel Xeon).", "ωB97X-D3(BJ) saddle search and vibrations, and single points in four functionals, in PySCF (22 atoms): 1,813 s on 8 vCPUs (AMD EPYC).", "CCSD(T) in a triple-zeta basis, and MP2 in that and a quadruple-zeta one, in PySCF (22 atoms): 3,056 s on 32 vCPUs (AMD EPYC).", "CCSD(T) in a triple-zeta basis, and MP2 in that and a quadruple-zeta one, in PySCF, 2 runs (14 atoms): 361 to 525 s each on 8 vCPUs (AMD EPYC, Intel Xeon).", "CCSD(T) in a triple-zeta basis, and MP2 in that and a quadruple-zeta one, in PySCF, 2 runs (8 atoms): 39 to 59 s each on 4 vCPUs (AMD EPYC)."]}